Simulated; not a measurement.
{"series": "added O (3/4 for each (1×1) cell), on bare (100) faces of the class: metallic nitride", "what_changes": "the material, and with it the slab's cell and thickness", "about": "These values are gathered from the members' own records, and the series may have further members that aren't given here. A pair of members is compared in the methods that have both. The methods disagree on it if two put it in opposite orders, each by more than any stated margin, and it's otherwise too close to tell if one is within that margin. Signs are counted likewise. A percentage is null where the mean size is within the margin. Agreement between methods doesn't show that they're right.", "quantities": [{"quantity": "the mean energy of 1/2 O₂(g) → O(surface), in eV", "methods_and_checks": [{"for": ["bare HfN(100), at 7.4 per nm²", "bare NbN(100), at 7.7 per nm²", "bare TiN(100), at 8.4 per nm²", "bare VN(100), at 9.0 per nm²", "bare ZrN(100), at 7.2 per nm²"], "about": "r²SCAN+rVV10, on the lowest structures that a search on learned potentials and DFT's relaxations found. A mean or a change counts from the starting surface. RPBE and rev-vdW-DF2 are single points on the r²SCAN+rVV10 structures and lattice, and of those only rev-vdW-DF2 has dispersion. The cell keeps the untreated lattice, so a modified layer can be strained. Energies have no zero-point, thermal or spin–orbit terms, and none is a barrier. These values haven't been checked against measurements."}, {"for": ["bare cubic TaN(100), at 7.8 per nm²"], "about": "r²SCAN+rVV10, on the lowest structures that a search on learned potentials and DFT's relaxations found. A mean or a change counts from the starting surface. RPBE and rev-vdW-DF2 are single points on the r²SCAN+rVV10 structures and lattice, and of those only rev-vdW-DF2 has dispersion. The cell keeps the untreated lattice, so a modified layer can be strained. Energies have no zero-point, thermal or spin–orbit terms, and none is a barrier. These values haven't been checked against measurements. "}], "members": [{"member": "bare HfN(100), at 7.4 per nm²", "note": "Back bonds broken in the cell: 12. Added atoms that lie beneath a neighbour: 0. Atoms other than H, N, O, S and halogens that lie over 1.2 Å from the starting places that they best match: 4 Hf (up to 2.1 Å). Its own record lists a doubt.", "r²SCAN+rVV10": -4.93, "RPBE": -4.26, "rev-vdW-DF2": -4.5}, {"member": "bare NbN(100), at 7.7 per nm²", "note": "Back bonds broken in the cell: 14. Added atoms that lie beneath a neighbour: 0. Atoms other than H, N, O, S and halogens that lie over 1.2 Å from the starting places that they best match: 4 Nb (up to 2.9 Å; 2 lifted by over 1.5 Å, and at most 2.0). Its own record lists a doubt.", "r²SCAN+rVV10": -3.65, "RPBE": -3.2, "rev-vdW-DF2": -3.4}, {"member": "bare TiN(100), at 8.4 per nm²", "note": "Back bonds broken in the cell: 13. Added atoms that lie beneath a neighbour: 0. Atoms other than H, N, O, S and halogens that lie over 1.2 Å from the starting places that they best match: 4 Ti (up to 2.8 Å; 1 lifted by over 1.5 Å, and at most 2.0). Its own record lists a doubt.", "r²SCAN+rVV10": -3.45, "RPBE": -2.91, "rev-vdW-DF2": -3.13}, {"member": "bare VN(100), at 9.0 per nm²", "note": "Back bonds broken in the cell: 14. Added atoms that lie beneath a neighbour: 0. Atoms other than H, N, O, S and halogens that lie over 1.2 Å from the starting places that they best match: 4 V (up to 2.7 Å; 2 lifted by over 1.5 Å, and at most 1.8). Its own record lists a doubt.", "r²SCAN+rVV10": -3.02, "RPBE": -2.54, "rev-vdW-DF2": -2.79}, {"member": "bare ZrN(100), at 7.2 per nm²", "note": "Back bonds broken in the cell: 12. Added atoms that lie beneath a neighbour: 0. Atoms other than H, N, O, S and halogens that lie over 1.2 Å from the starting places that they best match: 4 Zr (up to 2.1 Å). Its own record lists a doubt.", "r²SCAN+rVV10": -4.37, "RPBE": -3.72, "rev-vdW-DF2": -3.99}, {"member": "bare cubic TaN(100), at 7.8 per nm²", "note": "Back bonds broken in the cell: 11. Added atoms that lie beneath a neighbour: 0. Atoms other than H, N, O, S and halogens that lie over 1.2 Å from the starting places that they best match: 3 Ta (up to 2.9 Å; 2 lifted by over 1.5 Å, and at most 2.0). Its own record lists a doubt.", "r²SCAN+rVV10": -4.41, "RPBE": -3.86, "rev-vdW-DF2": -4.13}], "agreement": {"margin": 0.03, "all methods": {"on_each_member's_sign": {"agree": 6, "disagree": 0}, "on_each_pair's_order": {"agree": 15, "disagree": 0}}, "RPBE against r²SCAN+rVV10": {"on_each_member's_sign": {"agree": 6, "disagree": 0}, "on_each_pair's_order": {"agree": 15, "disagree": 0}, "mean_difference": 0.557, "mean_absolute_difference_as_percent_of_the_mean_size": 14.0, "mean_absolute_difference_in_changes_between_members_as_percent_of_their_mean_size": 12.3}, "rev-vdW-DF2 against r²SCAN+rVV10": {"on_each_member's_sign": {"agree": 6, "disagree": 0}, "on_each_pair's_order": {"agree": 15, "disagree": 0}, "mean_difference": 0.315, "mean_absolute_difference_as_percent_of_the_mean_size": 7.9, "mean_absolute_difference_in_changes_between_members_as_percent_of_their_mean_size": 10.9}}}, {"quantity": "the change of the work function, in eV", "methods_and_checks": [{"for": ["bare HfN(100), at 7.4 per nm²", "bare NbN(100), at 7.7 per nm²", "bare TiN(100), at 8.4 per nm²", "bare VN(100), at 9.0 per nm²", "bare ZrN(100), at 7.2 per nm²"], "about": "r²SCAN+rVV10, on the lowest structures that a search on learned potentials and DFT's relaxations found. A mean or a change counts from the starting surface. RPBE and rev-vdW-DF2 are single points on the r²SCAN+rVV10 structures and lattice, and of those only rev-vdW-DF2 has dispersion. The cell keeps the untreated lattice, so a modified layer can be strained. Energies have no zero-point, thermal or spin–orbit terms, and none is a barrier. These values haven't been checked against measurements. A rebuilt layer's shift of levels depends on the structure that its search ended in, which all the methods share. In 76 such layers a second search moved it by a mean 22% (0.24 eV) in r²SCAN+rVV10, and by up to 2 eV, with a change of sign. It moved 78 plain overlayers' shifts by a mean 4%, and seven of those by 0.05 to 0.5 eV."}, {"for": ["bare cubic TaN(100), at 7.8 per nm²"], "about": "r²SCAN+rVV10, on the lowest structures that a search on learned potentials and DFT's relaxations found. A mean or a change counts from the starting surface. RPBE and rev-vdW-DF2 are single points on the r²SCAN+rVV10 structures and lattice, and of those only rev-vdW-DF2 has dispersion. The cell keeps the untreated lattice, so a modified layer can be strained. Energies have no zero-point, thermal or spin–orbit terms, and none is a barrier. These values haven't been checked against measurements. A rebuilt layer's shift of levels depends on the structure that its search ended in, which all the methods share. In 76 such layers a second search moved it by a mean 22% (0.24 eV) in r²SCAN+rVV10, and by up to 2 eV, with a change of sign. It moved 78 plain overlayers' shifts by a mean 4%, and seven of those by 0.05 to 0.5 eV."}], "members": [{"member": "bare HfN(100), at 7.4 per nm²", "note": "Its own record lists a doubt.", "r²SCAN+rVV10": 1.46, "RPBE": 1.52, "rev-vdW-DF2": 1.39}, {"member": "bare NbN(100), at 7.7 per nm²", "note": "Its own record lists a doubt.", "r²SCAN+rVV10": 0.78, "RPBE": 0.79, "rev-vdW-DF2": 0.65}, {"member": "bare TiN(100), at 8.4 per nm²", "note": "Its own record lists a doubt.", "r²SCAN+rVV10": 2.59, "RPBE": 2.52, "rev-vdW-DF2": 2.39}, {"member": "bare VN(100), at 9.0 per nm²", "note": "Its own record lists a doubt.", "r²SCAN+rVV10": 1.57, "RPBE": 1.33, "rev-vdW-DF2": 1.18}, {"member": "bare ZrN(100), at 7.2 per nm²", "note": "Its own record lists a doubt.", "r²SCAN+rVV10": 1.72, "RPBE": 1.71, "rev-vdW-DF2": 1.58}, {"member": "bare cubic TaN(100), at 7.8 per nm²", "note": "Its own record lists a doubt.", "r²SCAN+rVV10": 1.14, "RPBE": 1.12, "rev-vdW-DF2": 1.0}], "agreement": {"margin": 0.03, "all methods": {"on_each_member's_sign": {"agree": 6, "disagree": 0}, "on_each_pair's_order": {"agree": 14, "disagree": 1}}, "RPBE against r²SCAN+rVV10": {"on_each_member's_sign": {"agree": 6, "disagree": 0}, "on_each_pair's_order": {"agree": 14, "disagree": 1}, "mean_difference": -0.045, "mean_absolute_difference_as_percent_of_the_mean_size": 4.4, "mean_absolute_difference_in_changes_between_members_as_percent_of_their_mean_size": 16.1}, "rev-vdW-DF2 against r²SCAN+rVV10": {"on_each_member's_sign": {"agree": 6, "disagree": 0}, "on_each_pair's_order": {"agree": 14, "disagree": 1}, "mean_difference": -0.178, "mean_absolute_difference_as_percent_of_the_mean_size": 11.6, "mean_absolute_difference_in_changes_between_members_as_percent_of_their_mean_size": 16.6}}}]}